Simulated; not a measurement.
{"formula": "La3Pt8Ga", "space_group": "R3m", "property": "plasma frequency and Fermi velocity", "method": {"name": "r²SCAN", "program": "The DFT code and BoltzTraP2 26.3.1", "known_error": "In our tests on 28 metals, its plasma frequencies missed the measured ones by 13% in the median and were mostly too high, most of all in the magnets Fe and FeSn, at 1.7 and 2.6 times the measured."}, "notes": ["BoltzTraP2 interpolated the bands from 266 irreducible k-points. The sums over the Fermi surface are at 300 K, without spin–orbit coupling. The plasma frequency is Drude's, unscreened. All electrons are taken to have one mean free path λ, which isn't calculated. Correlations that make electrons heavier are left out."], "caution": "The crystal's structure or ground state is in some doubt; see the notes after the results.", "structure": {"cell": {"a": 5.515, "c": 26.873}, "sites": [["La", "3a", 0, 0, 0], ["La", "3a", 0, 0, 0.1315], ["La", "3a", 0, 0, 0.5248], ["Pt", "3a", 0, 0, 0.3197], ["Pt", "3a", 0, 0, 0.8212], ["Pt", "9b", 0.164, 0.836, 0.4054], ["Pt", "9b", 0.1685, 0.8315, 0.9036], ["Ga", "3a", 0, 0, 0.6631]], "relaxed_in": "r²SCAN", "starting_structure": "a guess, made by putting other elements into a known structure and scaling its cell"}, "values": {"plasma_frequency_eV": 2.98, "rms_fermi_velocity_1e5_m_per_s": 3.24, "resistivity_times_mean_free_path_1e-16_ohm_m2": 19.8, "lowest_plasma_frequency_eV": 2.93, "highest_plasma_frequency_eV": 3.0, "resistivity_times_mean_free_path_along_best_axis_1e-16_ohm_m2": 19.1, "resistivity_times_mean_free_path_along_worst_axis_1e-16_ohm_m2": 21.6}, "ground_state": {"method": "r²SCAN", "program": "dft", "energy_above_hull_meV_per_atom": 59, "magnetic_order": "none"}, "notes_on_the_results": {"notes": ["The plasma frequency is 3.00 eV in the ab plane and 2.93 along c, with a root mean square of 2.98. On their own k-mesh, these sums have 0.64 states per eV and atom at the Fermi level.", "The resistivity times λ is 19.1 × 10⁻¹⁶ Ω m² in the ab plane and 21.6 along c, with a harmonic mean of 19.8.", "The remaining notes are on the crystal's structure and ground state.", "The crystal's relaxation moved far from the starting structure."]}, "run_times": {"this_property": ["r²SCAN single point with band energies (12 atoms, 196 k-points, bands at 42 k-points): 76 s on 4 vCPUs (Intel Xeon).", "r²SCAN single point with band energies, 4 runs (12 atoms, 196 k-points): from 28 s (bands at 98 k-points) to 66 s (bands at 320 k-points) on 16 vCPUs (Intel Xeon), summing to 3.4 min.", "BoltzTraP2, band interpolation and Boltzmann transport, 3 runs (12 atoms, 8 bands): from 3 s (42 irreducible k-points) to 5 s (266 irreducible k-points) on 4 vCPUs (AMD EPYC), summing to 12 s.", "Together these used 60 vCPU-minutes."]}}